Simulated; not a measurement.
{"formula": "BaSrTi2O6", "space_group": "Fm-3m", "property": "relaxed structure and ground state", "method": {"name": "PBE+D3", "program": "dft", "in_general": "The crystal is relaxed with density functional theory in a plane-wave PAW code, using PBE+D3, with spin. That is PBE, a GGA functional, with the D3(BJ) correction for dispersion forces. DFT starts from a learned potential's guess (PET-MAD or PET-OMat) where that lies near the starting structure, and from the starting structure too where the guess goes far. A few collinear magnetic orders are tried wherever a moment survives, and the relaxation keeps the starting symmetry unless such an order lowers it. All this is at 0 K, for perfectly ordered crystals, without zero-point energy, spin–orbit coupling or a Hubbard U.", "caveats": ["The real crystal has Ba and Sr at random. This is an ordered cubic model of it, in which they alternate."]}, "structure": {"cell": {"a": 7.906}, "sites": [["Ba", "4a", 0, 0, 0], ["Sr", "4b", 0.5, 0.5, 0.5], ["Ti", "8c", 0.25, 0.25, 0.25], ["O", "24d", 0, 0.25, 0.25]], "relaxed_in": "PBE+D3", "starting_structure": "a guess, made by putting Sr on some of the Ba sites of a supercell of BaTiO3", "before_relaxation": {"space_group": "Fm-3m", "cell": {"a": 7.899}, "sites": [["Ba", "4a", 0, 0, 0], ["Sr", "4b", 0.5, 0.5, 0.5], ["Ti", "8c", 0.25, 0.25, 0.25], ["O", "24d", 0, 0.25, 0.25]]}}, "values": {"volume_Å3_per_atom": 12.35, "density_g_per_cm3": 5.6, "formation_energy_eV_per_atom": -3.201, "band_gap_eV": 1.85, "least_direct_gap_eV": 1.85, "magnetic_order": "none"}, "notes_on_the_results": {"notes": ["Relaxed BaSrTi₂O₆: space group Fm-3m, 10 atoms in the primitive cell, 12.35 Å³ per atom, 5.60 g/cm³", "Neighbours: Ba has 12 O at 2.80 Å [BaO₁₂ cuboctahedron]. Sr has 12 O at 2.80 Å [SrO₁₂ cuboctahedron]. Ti has 6 O at 1.98 Å [TiO₆ octahedron]. O has 2 Ti at 1.98 Å (180° apart), 2 Ba at 2.80 Å and 2 Sr at 2.80 Å. The shortest Ba–Ti distance is 3.42 Å, Sr–Ti 3.42 Å, Ba–Sr 3.95 Å and Ti–Ti 3.95 Å.", "Formation energy: −3.201 eV per atom, from bcc Ba (space group Im-3m), fcc Sr (space group Fm-3m), ω-Ti (space group P6/mmm; PBE+D3 puts this form 15 meV per atom lower than hcp Ti) and O₂ molecules.", "Magnetism: no moments survive from a start with parallel spins.", "Band gap (PBE+D3): 1.85 eV, direct, at Γ."]}, "run_times": {"this_calculation": ["The learned potential PET-MAD, first guess at the structure, which DFT may not use (10 atoms): 14 s on 4 vCPUs (AMD EPYC).", "PBE+D3 single point, 2 runs (10 atoms): 5 s (4×4×4 k-mesh, spin-polarised) and 6 s (7×7×7 k-mesh) on 4 vCPUs (Intel Xeon).", "PBE+D3 relaxation (10 atoms, 4×4×4 k-mesh, 4 steps): 5 s on 4 vCPUs (Intel Xeon).", "PBE+D3 single point with band energies, 2 runs (10 atoms, 4×4×4 k-mesh): 5 s (bands at 2 k-points) and 6 s (bands at 32 k-points) on 4 vCPUs (Intel Xeon).", "s-dftd3, D3 dispersion energies at several volumes (10 atoms): 1 s on 4 vCPUs (AMD EPYC).", "Together these used 2.8 vCPU-minutes."]}}